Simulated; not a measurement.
{"formula": "Ba4SrRu3O12", "space_group": "P6_3mc", "property": "magnetic ground state among collinear orders", "method": {"name": "r²SCAN", "program": "dft", "known_error": "On insulators without a U in our tests, it told rightly whether a magnet has a net moment or is an antiferromagnet in 124 of 135, missed measured ordered moments by 0.4 μB on average, and gave an order to 9 of 22 that really have none. Its competing phases and elements may have used any of our builds. Put on one zero, their energies agreed within 0.13 meV per atom in nine of ten, but about one magnetic run in fifty ended in another state."}, "notes": ["The moments are spins alone, and a site's is that within a sphere whose radius is about 0.4 of its atom's shortest bond. That holds only a third to three quarters of a 4d or 5d ion's spin.", "A label such as Ru1 counts that element's sites, in the structure's order."], "caution": "Some of these results are doubtful; see the notes after them.", "values": {"magnetic_order": "ferrimagnetic", "kind_of_order_is_decided_in_this_method": true, "net_moment_μB_per_formula_unit": 2.0, "magnetisation_T": 0.079, "site_moments_μB": {"Ru1": 1.22, "Ru2": 1.37, "Ru3": -1.37, "O1": 0.16, "O2": 0.08, "O3": 0.04, "O4": -0.16}, "list_of_orders": [{"order": "the ground state's order (spins opposed in none of the Ru1–Ru2 pairs at 2.57 Å, all of the Ru1–Ru3 pairs at 4.06 Å and all of the Ru2–Ru3 pairs at 6.09 Å)", "energy_meV_per_magnetic_atom": -73}, {"order": "spins opposed in none of the Ru1–Ru2 pairs at 2.57 Å, all of the Ru1–Ru3 pairs at 4.06 Å and none of the Ru2–Ru3 pairs at 6.09 Å", "energy_meV_per_magnetic_atom": -66}, {"order": "spins opposed in none of the Ru1–Ru2 pairs at 2.57 Å, 2/3 of the Ru1–Ru3 pairs at 4.06 Å and 2/3 of the Ru2–Ru3 pairs at 6.09 Å", "energy_meV_per_magnetic_atom": -56}, {"order": "parallel spins", "energy_meV_per_magnetic_atom": 0}]}, "structure": {"cell": {"a": 5.878, "c": 19.72}, "sites": [["Ba", "2a", 0, 0, 0], ["Ba", "2b", "1/3", "2/3", 0.1241], ["Ba", "2b", "1/3", "2/3", 0.3439], ["Ba", "2b", "1/3", "2/3", 0.738], ["Sr", "2b", "1/3", "2/3", 0.9311], ["Ru", "2a", 0, 0, 0.1725], ["Ru", "2a", 0, 0, 0.303], ["Ru", "2b", "1/3", "2/3", 0.5594], ["O", "6c", 0.1549, 0.8451, 0.855], ["O", "6c", 0.1555, 0.8445, 0.2352], ["O", "6c", 0.1662, 0.8338, 0.6195], ["O", "6c", 0.486, 0.514, 0.507]], "relaxed_in": "r²SCAN", "starting_structure": "a guess, made by putting other elements into another crystal's structure, and relaxing or resizing it with learned potentials"}, "ground_state": {"method": "r²SCAN", "program": "dft", "energy_above_hull_meV_per_atom": 5}, "notes_on_the_results": {"notes": ["By their coarse meshes of k-points, the list's energies can be several meV off.", "Spins are parallel out to 2.57 Å, and opposed in all of the Ru1–Ru3 pairs at 4.06 Å and in none of the Ru1–Ru1 pairs at 5.88 Å. The pairs that O bridges at over 140° are Ru–O–Ru at 4.06 Å (177°), all opposed.", "This is the lowest state found from 39 collinear starts. The list's distances and energies, per Ru, are from rougher runs with fewer k-points, on one structure close to the final one. With the two compared states relaxed and with the full k-points, this state lies 65 meV per Ru below parallel spins. The list leaves out further states, from −35 up.", "Without a U, the gap in r²SCAN of a compound with moments on an open d shell can be several times too narrow.", "The ground state leaves out spin–orbit coupling, which is strong on Ru, and can change or remove the moments, and with them the order and any gap."]}}